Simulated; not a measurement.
{"material": "Pm-3m VIr₃(100) on Imma Zn₂SnO₄(001) [spinel (100)]", "family": "metals on semiconductors and insulators", "design": {"substrate": "Zn2SnO4", "film": "VIr3", "fit": 1}, "method": "One abrupt interface between two stoichiometric slabs in vacuum, at 0 K, with the film strained to the substrate. Indices are on the axes of each space group's standard setting. Each crystal was relaxed beforehand in r²SCAN+rVV10 in VASP. The learned potential PET-MAD ranked its faces and endings, and with D3 chose the arrangement, and but for magnetic metals and some other magnets set the film's thinning and inner displacements and each slab's far face, which DFT holds as they are. r²SCAN+rVV10 in our DFT code (PAW, 480 eV, dipole correction) relaxed up to 6 Å on each side of the interface, and the same atoms of each slab alone, for up to three pairs of endings. The values are those of the pair with the highest work of separation less the cost of its two cuts, which is the potential's less what the bare slabs gain in DFT. Band edges are those of the unstrained bulk crystals in HSE06, plus any spin–orbit shift from r²SCAN in VASP, lined up by the atoms' potentials in each slab's middle, and followed to the interface along any field there.", "check_against_measurements": {"summary": "The barriers were compared with published measurements on 249 pairs, whatever face was measured and with a pair's two barriers related by its measured gap, and were 0.45 eV off for electrons and 0.53 for holes (root mean square), with the largest misses on wide gaps. Their differences between two substrates under one metal beat predicting none, though for electrons only narrowly without the gaps of over 5 eV, but those between two metals on one substrate didn't: they were 0.44 eV off against 0.38, though 70% of those measured at 0.2 eV or more had the right sign. The works were compared with those of 62 pairs, mostly from liquid drops on ceramics or glass and then raised by 28% (the median by which the solid metals' calculated surface energies exceed their liquids' measured surface tensions), and were 0.76 J/m² too high on average, most of all on nitrides, SiC and diamond, and their differences were worse than predicting none (1.04 against 0.54 J/m²). The dipole is unchecked. Where two metals' barriers were calculated to differ by 0.65 eV or more, the measured difference was typically a third of that, so a ranking of metals is the calculation's, and may not hold in real contacts. The 25 electron barriers that were calculated at 0.6 eV or less, with 1.5 eV or more for holes, were 0.5 eV too low on average. About a fifth of the library was added after this comparison: most of its magnets, ordered alloys and semimetals, every crystal of over 24 atoms, and those with Pr, Nd or a noble gas. Eleven electron barriers with those metals, seven of them Cr's, were then 0.77 eV off, or 0.43 without Cr on BN, which was 2.2 eV too low. Three more were stopped unfinished.", "properties": {"electron barrier": {"bar": "missed, with an error in a change of substrate of 0.63 eV, against a bar of 0.40 and 1.31 for predicting no change", "least_change_taken_as_resolved": "0.65 eV"}, "hole barrier": {"bar": "missed, with an error in a change of substrate of 0.80 eV, against a bar of 0.40 and 1.71 for predicting no change", "least_change_taken_as_resolved": "0.8 eV"}}, "failed": {"a barrier's change between two metals on one substrate": "an error of 0.44 eV, against a bar of 0.40 and 0.38 for predicting no change", "work of separation": "an error in a change of 1.04 J/m², against a bar of 0.45 and 0.54 for predicting no change"}}, "known_limit": "Against measurements of liquid metals on crystals with a gap, this method's works of separation did worse than predicting no change. They are those of ideal, clean faces, and can be many times the measured ones, above all on diamond, SiC and nitrides. Our DFT code often warns that a k-mesh, which is shifted off Γ, lacks the crystal's symmetry. For 107 bulk crystals with that warning, the HSE06 gaps were within 0.1 eV of VASP's. Its effect on the slabs is untested.", "warnings": ["Zn₂SnO₄ is a small ordered cell, which stands for a crystal whose mixed atoms are usually disordered. Its gap and band edges may differ from a random one's by a few tenths of an eV.", "Nothing tests how far the two crystals would react in time, or whether this interface could be grown. Other faces, endings or oxygen contents can give very different values."], "caution": "Some of these results are doubtful; see the notes after them.", "substrate": {"formula": "Zn2SnO4", "space_group": "Imma", "lattice_lengths_A": [5.984, 6.236, 8.66], "face": "(001)", "cells_in_the_ending": 1, "outer_planes_before_relaxing": "Zn, Zn₂O₄ at 0.9 Å, Zn at 1.9 Å", "on_the_relaxed_bare_face": "each element's outermost atom lies at a depth of 0.0 Å for Zn, 0.0 Å for O and 2.5 Å for Sn", "hse06_gap_eV": 2.82, "r2scan_rvv10_gap_without_spin_orbit_coupling_eV": 1.53, "spin_orbit_coupling_included": true, "bare_ionisation_energy_eV": 6.92, "bare_electron_affinity_eV": 4.11}, "film": {"formula": "VIr3", "space_group": "Pm-3m", "lattice_lengths_A": [3.8, 3.8, 3.8], "face": "(100)", "cells_in_the_ending": 1, "outer_planes_before_relaxing": "VIr, Ir₂ at 1.9 Å", "on_the_relaxed_bare_face": "each element's outermost atom lies at a depth of 0.0 Å for Ir and 0.0 Å for V", "note": "The lattice lengths are the unstrained crystal's, and the bare levels the strained film's.", "bare_work_function_eV": 5.18}, "fit": "5 cells of VIr₃(100) on 2 of Zn₂SnO₄(001), with [02-1] along [110], in 74.6 Å² and 248 atoms; the film is strained by +3.8% and −0.4% in the plane and −1.0% along its normal", "values": {"electron_barrier_eV": 0.05, "hole_barrier_eV": 2.77, "work_of_separation_J_per_m2": 2.72, "shortest_distance_across_A": 1.76, "interface_dipole_eV": 1.03}, "standard_errors": {"electron_barrier_eV": 0.2, "hole_barrier_eV": 0.2, "interface_dipole_eV": 0.2}, "definitions": {"electron_barrier_eV": "The substrate's conduction edge less the Fermi level.", "hole_barrier_eV": "The Fermi level less the substrate's valence edge.", "work_of_separation_J_per_m2": "The energy to part the interface into two relaxed slabs, with the film still strained.", "shortest_distance_across_A": "The shortest distance between an atom of the substrate and one of the film.", "interface_dipole_eV": "How far joining raises the film's levels against the substrate's, from where a common vacuum level puts them.", "standard_errors": "Rough allowances for tied endings, a field in a slab, charge in r²SCAN's bands or a semimetal's gap on the k-mesh. They aren't statistical, and leave out the method's own error."}, "search": ["the learned potential PET-MAD, with D3's dispersion, relaxed 32 placings of 4 pairs of endings, and has a work of separation of 2.86 J/m² for this one", "Zn₂SnO₄ ends, before relaxing and in one cell of its face, in Zn, Zn₂O₄ at 0.9 Å, Zn at 1.9 Å", "VIr₃ ends, before relaxing and in one cell of its face, in VIr, Ir₂ at 1.9 Å", "Zn₂SnO₄'s indices are on its ordered cell's axes, and its (001) is the (100) face of its parent spinel"], "other_endings": ["in the same DFT with Zn₂SnO₄ ending in Sn₂O₄, Zn at 1.2 Å, Zn₂O₄ at 2.2 Å, which ranks 0.27 J/m² behind: electron barrier −0.01 eV, hole barrier 2.82 eV, dipole +1.24 eV and work of separation 2.44 J/m², with a bare ionisation energy of 6.77 eV for Zn₂SnO₄ and V–O nearest across (its joined cell's furthest atom, of O, moved 1.67 Å; less sure, for charge in r²SCAN's own bands, a negative barrier, states deep in a bare slab's gap, a rearranged joined cell and the start of a reaction or of mixing)", "in the same DFT with VIr₃ ending in Ir₂, VIr at 1.9 Å, which ranks 0.74 J/m² behind: electron barrier 0.47 eV, hole barrier 2.35 eV, dipole +0.61 eV and work of separation 2.00 J/m², with a bare work function of 5.19 eV for VIr₃ and Ir–O nearest across (its joined cell's furthest atom, of Zn, moved 0.37 Å)"], "bonding": "shortest distance across 1.76 Å (V–O, the film's atom first); contacts within 1.17 times their covalent radii and 0.7 Å of both atoms' shortest: V–O 5.4 per nm² at 1.76–2.03 Å, Ir–O 2.7 per nm² at 2.18–2.33 Å, Ir–Zn 12.1 per nm² at 2.51–3.07 Å, V–Zn 9.4 per nm² at 2.60–2.94 Å", "structure": {"cell_A": [[5.984, 6.236, 0.0], [-5.984, 6.236, 0.0], [0.0, 0.0, 53.76]], "symbols": "O O Sn Sn O O Zn O O Zn Zn O O Zn O O Sn Sn O O Zn O O Zn Zn O O Zn O O Sn Sn O O Zn O O Zn Zn O O Zn O O Sn Sn O O Zn O O Zn Zn O O Zn O O Sn Sn O O Zn O O Zn Zn O O Zn O O Sn Sn O O Zn O O Zn Zn O O Zn O O Sn Sn O O Zn O O Zn Zn O O Zn O O Sn Sn O O Zn O O Zn Zn O O Zn O O Sn Sn O O Zn O O Zn Zn O O Zn O O Sn Sn O O Zn O O Zn Zn O O Zn O O Sn Sn O O Zn O O Zn Zn O O Zn O O Sn Sn O O Zn O O Zn Zn O O Zn Ir Ir V Ir Ir Ir V Ir Ir Ir V Ir Ir Ir V Ir Ir Ir V Ir Ir Ir V Ir Ir Ir V Ir Ir Ir V Ir Ir Ir V Ir Ir Ir V Ir Ir Ir V Ir Ir Ir V Ir Ir Ir V Ir Ir Ir V Ir Ir Ir V Ir Ir Ir V Ir Ir Ir V Ir Ir Ir V Ir Ir Ir V Ir Ir Ir V Ir", "substrate_atoms": 168, "positions_from_the_learned_potential_A": [[-1.34, 10.91, 7.27], [1.34, 4.68, 7.27], [-0.0, 12.47, 7.48], [-0.0, 3.12, 7.48], [1.32, 1.56, 7.33], [-1.32, 7.79, 7.33], [2.99, 4.67, 8.45], [-0.0, 0.1, 9.48], [-0.0, 3.01, 9.48], [-4.46, 7.79, 9.48], [-1.53, 7.79, 9.47], [-3.0, 9.27, 9.6], [-3.0, 6.32, 9.6], [-0.0, 4.68, 10.51], [-4.38, 7.79, 11.64], [-1.6, 7.79, 11.65], [-2.99, 9.35, 11.65], [-2.99, 6.24, 11.65], [4.38, 4.68, 11.69], [1.6, 4.68, 11.69], [0.0, 1.56, 12.87], [2.99, 3.22, 13.69], [2.99, 6.13, 13.69], [-1.5, 10.91, 13.82], [1.5, 4.68, 13.82], [0.0, 6.13, 13.94], [0.0, 3.22, 13.94], [-2.99, 7.79, 14.76], [-1.4, 10.91, 15.98], [1.4, 4.68, 15.98], [-5.98, 6.24, 15.98], [0.0, 3.12, 15.98], [1.4, 1.56, 15.99], [-1.4, 7.79, 15.99], [2.99, 4.68, 17.2], [0.0, 0.11, 18.02], [0.0, 3.01, 18.02], [-4.49, 7.79, 18.15], [-1.5, 7.79, 18.15], [-2.99, 9.25, 18.27], [-2.99, 6.34, 18.27], [0.0, 4.68, 19.09], [-4.39, 7.79, 20.31], [-1.59, 7.79, 20.31], [-2.99, 9.35, 20.31], [-2.99, 6.24, 20.31], [4.39, 4.68, 20.32], [1.59, 4.68, 20.32], [0.0, 1.56, 21.53], [2.99, 3.22, 22.35], [2.99, 6.13, 22.35], [-1.5, 10.91, 22.48], [1.5, 4.68, 22.48], [0.0, 6.13, 22.6], [0.0, 3.22, 22.6], [-2.99, 7.79, 23.42], [-1.4, 10.91, 24.64], [1.4, 4.68, 24.64], [-5.98, 6.24, 24.64], [0.0, 3.12, 24.64], [1.4, 1.56, 24.65], [-1.4, 7.79, 24.65], [2.99, 4.68, 25.86], [-0.03, 0.1, 26.7], [-0.03, 3.0, 26.69], [1.46, 1.55, 26.77], [-1.46, 7.81, 26.76], [-3.0, 9.24, 26.85], [-2.98, 6.35, 26.86], [-0.0, 4.68, 27.7], [-4.4, 7.74, 28.91], [-1.57, 7.85, 28.91], [2.97, 3.13, 28.84], [-2.96, 6.23, 28.85], [4.37, 4.72, 29.02], [1.51, 4.63, 29.03], [0.04, 1.19, 30.24], [3.04, 3.25, 30.82], [2.68, 6.0, 31.1], [4.28, 4.67, 31.29], [1.3, 4.31, 31.29], [-0.88, 7.21, 31.69], [0.89, 2.12, 31.69], [-2.98, 7.8, 31.78], [-1.34, 4.68, 7.27], [1.34, 10.91, 7.27], [-0.0, 6.23, 7.48], [-0.0, 9.36, 7.48], [1.32, 7.79, 7.33], [-1.32, 1.56, 7.33], [-2.99, 4.67, 8.45], [-0.0, 6.34, 9.48], [-0.0, 9.25, 9.48], [1.52, 7.79, 9.48], [4.45, 7.79, 9.47], [2.99, 9.27, 9.6], [2.99, 6.32, 9.6], [-0.0, 10.91, 10.51], [1.6, 7.79, 11.64], [4.38, 7.79, 11.65], [2.99, 9.35, 11.65], [2.99, 6.24, 11.65], [-1.6, 4.68, 11.69], [-4.38, 4.68, 11.69], [0.0, 7.79, 12.87], [-2.99, 3.22, 13.69], [-2.99, 6.13, 13.69], [-1.5, 4.68, 13.82], [-4.49, 4.68, 13.82], [0.0, 12.37, 13.94], [0.0, 9.46, 13.94], [2.99, 7.79, 14.76], [-1.4, 4.68, 15.98], [1.4, 10.91, 15.98], [0.0, 6.24, 15.98], [0.0, 9.35, 15.98], [1.4, 7.79, 15.99], [-1.4, 1.56, 15.99], [-2.99, 4.68, 17.2], [0.0, 6.34, 18.02], [0.0, 9.25, 18.02], [1.5, 7.79, 18.15], [-1.5, 1.56, 18.15], [2.99, 9.25, 18.27], [2.99, 6.34, 18.27], [0.0, 10.91, 19.09], [1.59, 7.79, 20.31], [4.39, 7.79, 20.31], [-2.99, 3.12, 20.31], [2.99, 6.24, 20.31], [-1.59, 4.68, 20.32], [-4.39, 4.68, 20.32], [0.0, 7.79, 21.53], [-2.99, 3.22, 22.35], [-2.99, 6.13, 22.35], [-1.5, 4.68, 22.48], [-4.49, 4.68, 22.48], [0.0, 12.37, 22.6], [0.0, 9.46, 22.6], [2.99, 7.79, 23.42], [-1.4, 4.68, 24.64], [1.4, 10.91, 24.64], [0.0, 6.24, 24.64], [0.0, 9.35, 24.64], [1.4, 7.79, 24.65], [-1.4, 1.56, 24.65], [-2.99, 4.68, 25.86], [0.02, 6.36, 26.69], [0.03, 9.26, 26.7], [1.51, 7.83, 26.79], [4.46, 7.76, 26.79], [3.04, 9.24, 27.02], [2.94, 6.35, 27.02], [0.0, 10.91, 27.77], [1.62, 7.89, 29.18], [4.37, 7.7, 29.2], [-2.87, 3.15, 29.05], [2.88, 6.2, 29.05], [-1.51, 4.73, 29.03], [-4.37, 4.63, 29.04], [-0.03, 8.16, 30.24], [-2.69, 3.36, 31.11], [-3.04, 6.11, 30.83], [-1.31, 5.04, 31.31], [-4.31, 4.7, 31.25], [5.66, 5.94, 31.77], [0.37, 9.6, 31.78], [3.0, 7.79, 31.84], [-0.58, 2.8, 46.46], [3.0, 7.79, 46.49], [-2.38, 3.42, 44.81], [4.79, 7.17, 44.72], [-0.59, 2.8, 42.8], [3.0, 7.79, 42.81], [-2.39, 3.42, 40.96], [4.8, 7.17, 40.96], [-0.59, 2.8, 39.08], [3.0, 7.79, 39.08], [-2.39, 3.41, 37.25], [4.8, 7.18, 37.19], [-0.62, 2.79, 35.26], [3.0, 7.79, 35.25], [-2.4, 3.48, 33.48], [4.8, 7.1, 33.46], [-2.98, 7.79, 46.46], [-5.38, 6.55, 46.49], [1.21, 2.18, 44.81], [-3.58, 5.92, 44.72], [-2.99, 7.79, 42.8], [-5.38, 6.54, 42.81], [1.2, 2.18, 40.96], [-3.58, 5.92, 40.96], [-2.99, 7.79, 39.08], [-5.38, 6.54, 39.08], [1.22, 2.15, 37.23], [-3.59, 5.91, 37.21], [-2.98, 7.79, 35.34], [-5.36, 6.53, 35.31], [1.1, 2.21, 33.46], [-3.55, 5.9, 33.52], [4.2, 5.29, 46.46], [1.81, 4.05, 46.49], [2.41, 5.92, 44.81], [-2.39, 9.66, 44.72], [4.2, 5.3, 42.8], [1.8, 4.05, 42.81], [2.4, 5.92, 40.96], [-2.39, 9.66, 40.96], [4.2, 5.3, 39.08], [1.8, 4.05, 39.08], [2.42, 5.91, 37.25], [-2.39, 9.67, 37.21], [4.19, 5.3, 35.32], [1.79, 4.06, 35.33], [2.41, 5.85, 33.48], [-2.42, 9.68, 33.53], [1.81, 10.28, 46.46], [-0.59, 9.04, 46.49], [0.01, 10.91, 44.81], [1.2, 8.41, 44.72], [1.8, 10.28, 42.8], [-0.59, 9.04, 42.81], [0.01, 10.91, 40.96], [1.2, 8.41, 40.96], [1.8, 10.28, 39.08], [-0.59, 9.03, 39.08], [0.01, 10.9, 37.26], [1.2, 8.41, 37.19], [1.8, 10.28, 35.32], [-0.61, 9.04, 35.32], [0.01, 10.88, 33.36], [1.2, 8.48, 33.47], [0.61, 6.54, 46.46], [-1.79, 5.3, 46.49], [-1.18, 7.17, 44.81], [0.01, 4.67, 44.72], [0.61, 6.54, 42.8], [-1.79, 5.29, 42.81], [-1.19, 7.16, 40.96], [0.01, 4.67, 40.96], [0.61, 6.54, 39.08], [-1.79, 5.29, 39.08], [-1.19, 7.17, 37.23], [0.0, 4.67, 37.19], [0.63, 6.55, 35.27], [-1.78, 5.29, 35.32], [-1.08, 7.13, 33.46], [0.01, 4.67, 33.44]], "relaxed_positions_A": [[-1.34, 10.91, 7.27], [1.34, 4.68, 7.27], [-0.0, 12.47, 7.48], [-0.0, 3.12, 7.48], [1.32, 1.56, 7.33], [-1.32, 7.79, 7.33], [2.99, 4.67, 8.45], [-0.0, 0.1, 9.48], [-0.0, 3.01, 9.48], [-4.46, 7.79, 9.48], [-1.53, 7.79, 9.47], [-3.0, 9.27, 9.6], [-3.0, 6.32, 9.6], [-0.0, 4.68, 10.51], [-4.38, 7.79, 11.64], [-1.6, 7.79, 11.65], [-2.99, 9.35, 11.65], [-2.99, 6.24, 11.65], [4.38, 4.68, 11.69], [1.6, 4.68, 11.69], [0.0, 1.56, 12.87], [2.99, 3.22, 13.69], [2.99, 6.13, 13.69], [-1.5, 10.91, 13.82], [1.5, 4.68, 13.82], [0.0, 6.13, 13.94], [0.0, 3.22, 13.94], [-2.99, 7.79, 14.76], [-1.4, 10.91, 15.98], [1.4, 4.68, 15.98], [-5.98, 6.24, 15.98], [0.0, 3.12, 15.98], [1.4, 1.56, 15.99], [-1.4, 7.79, 15.99], [2.99, 4.68, 17.2], [0.0, 0.11, 18.02], [0.0, 3.01, 18.02], [-4.49, 7.79, 18.15], [-1.5, 7.79, 18.15], [-2.99, 9.25, 18.27], [-2.99, 6.34, 18.27], [0.0, 4.68, 19.09], [-4.39, 7.79, 20.31], [-1.59, 7.79, 20.31], [-2.99, 9.35, 20.31], [-2.99, 6.24, 20.31], [4.39, 4.68, 20.32], [1.59, 4.68, 20.32], [0.0, 1.56, 21.53], [2.99, 3.22, 22.35], [2.99, 6.13, 22.35], [-1.5, 10.91, 22.48], [1.5, 4.68, 22.48], [0.0, 6.13, 22.6], [0.0, 3.22, 22.6], [-2.99, 7.79, 23.42], [-1.4, 10.91, 24.64], [1.4, 4.68, 24.64], [-5.98, 6.24, 24.64], [0.0, 3.12, 24.64], [1.4, 1.56, 24.65], [-1.4, 7.79, 24.65], [2.99, 4.68, 25.86], [-0.02, 0.09, 26.68], [-0.02, 2.99, 26.67], [1.46, 1.54, 26.79], [-1.47, 7.81, 26.78], [-3.01, 9.23, 26.84], [-2.99, 6.35, 26.86], [-0.01, 4.68, 27.7], [-4.42, 7.74, 28.9], [-1.58, 7.85, 28.91], [2.96, 3.15, 28.84], [-2.96, 6.23, 28.87], [4.35, 4.71, 28.93], [1.52, 4.65, 28.94], [0.03, 1.18, 30.27], [2.97, 3.27, 30.8], [2.71, 6.07, 31.02], [4.11, 4.71, 31.53], [1.33, 4.35, 31.43], [-0.87, 7.25, 31.74], [0.87, 2.01, 31.79], [-2.95, 7.85, 31.83], [-1.34, 4.68, 7.27], [1.34, 10.91, 7.27], [-0.0, 6.23, 7.48], [-0.0, 9.36, 7.48], [1.32, 7.79, 7.33], [-1.32, 1.56, 7.33], [-2.99, 4.67, 8.45], [-0.0, 6.34, 9.48], [-0.0, 9.25, 9.48], [1.52, 7.79, 9.48], [4.45, 7.79, 9.47], [2.99, 9.27, 9.6], [2.99, 6.32, 9.6], [-0.0, 10.91, 10.51], [1.6, 7.79, 11.64], [4.38, 7.79, 11.65], [2.99, 9.35, 11.65], [2.99, 6.24, 11.65], [-1.6, 4.68, 11.69], [-4.38, 4.68, 11.69], [0.0, 7.79, 12.87], [-2.99, 3.22, 13.69], [-2.99, 6.13, 13.69], [-1.5, 4.68, 13.82], [-4.49, 4.68, 13.82], [0.0, 12.37, 13.94], [0.0, 9.46, 13.94], [2.99, 7.79, 14.76], [-1.4, 4.68, 15.98], [1.4, 10.91, 15.98], [0.0, 6.24, 15.98], [0.0, 9.35, 15.98], [1.4, 7.79, 15.99], [-1.4, 1.56, 15.99], [-2.99, 4.68, 17.2], [0.0, 6.34, 18.02], [0.0, 9.25, 18.02], [1.5, 7.79, 18.15], [-1.5, 1.56, 18.15], [2.99, 9.25, 18.27], [2.99, 6.34, 18.27], [0.0, 10.91, 19.09], [1.59, 7.79, 20.31], [4.39, 7.79, 20.31], [-2.99, 3.12, 20.31], [2.99, 6.24, 20.31], [-1.59, 4.68, 20.32], [-4.39, 4.68, 20.32], [0.0, 7.79, 21.53], [-2.99, 3.22, 22.35], [-2.99, 6.13, 22.35], [-1.5, 4.68, 22.48], [-4.49, 4.68, 22.48], [0.0, 12.37, 22.6], [0.0, 9.46, 22.6], [2.99, 7.79, 23.42], [-1.4, 4.68, 24.64], [1.4, 10.91, 24.64], [0.0, 6.24, 24.64], [0.0, 9.35, 24.64], [1.4, 7.79, 24.65], [-1.4, 1.56, 24.65], [-2.99, 4.68, 25.86], [0.01, 6.37, 26.67], [0.02, 9.26, 26.68], [1.5, 7.84, 26.82], [4.48, 7.76, 26.82], [3.03, 9.24, 26.99], [2.95, 6.37, 26.96], [0.0, 10.91, 27.79], [1.6, 7.89, 29.1], [4.4, 7.71, 29.12], [-2.88, 3.15, 29.03], [2.9, 6.2, 29.0], [-1.53, 4.72, 28.96], [-4.38, 4.65, 29.03], [-0.01, 8.09, 30.25], [-2.75, 3.33, 31.05], [-3.04, 6.15, 30.85], [-1.43, 5.03, 31.53], [-4.32, 4.72, 31.27], [5.7, 5.86, 31.77], [0.42, 9.57, 31.88], [3.01, 7.8, 31.88], [-0.57, 2.78, 46.55], [3.01, 7.78, 46.58], [-2.37, 3.41, 44.89], [4.81, 7.15, 44.8], [-0.58, 2.78, 42.88], [3.01, 7.77, 42.89], [-2.37, 3.41, 41.04], [4.81, 7.15, 41.04], [-0.58, 2.78, 39.16], [3.01, 7.77, 39.16], [-2.38, 3.42, 37.33], [4.81, 7.16, 37.29], [-0.59, 2.76, 35.36], [3.02, 7.77, 35.33], [-2.39, 3.45, 33.65], [4.8, 7.08, 33.54], [-2.96, 7.77, 46.55], [-5.36, 6.53, 46.58], [1.22, 2.16, 44.89], [-3.57, 5.9, 44.8], [-2.97, 7.77, 42.88], [-5.37, 6.52, 42.89], [1.22, 2.16, 41.04], [-3.57, 5.9, 41.04], [-2.97, 7.77, 39.16], [-5.37, 6.52, 39.16], [1.22, 2.12, 37.31], [-3.58, 5.89, 37.29], [-2.97, 7.77, 35.44], [-5.34, 6.54, 35.39], [1.13, 2.25, 33.52], [-3.52, 5.85, 33.61], [4.22, 5.27, 46.55], [1.82, 4.03, 46.58], [2.42, 5.9, 44.89], [-2.38, 9.64, 44.8], [4.21, 5.28, 42.88], [1.81, 4.03, 42.89], [2.41, 5.9, 41.04], [-2.37, 9.64, 41.04], [4.21, 5.28, 39.16], [1.81, 4.03, 39.16], [2.42, 5.89, 37.33], [-2.37, 9.65, 37.29], [4.24, 5.29, 35.43], [1.8, 4.06, 35.43], [2.42, 5.85, 33.66], [-2.41, 9.66, 33.67], [1.82, 10.26, 46.55], [-0.58, 9.02, 46.58], [0.03, 10.89, 44.89], [1.22, 8.39, 44.8], [1.81, 10.27, 42.88], [-0.58, 9.02, 42.89], [0.02, 10.89, 41.04], [1.22, 8.4, 41.04], [1.81, 10.27, 39.16], [-0.58, 9.02, 39.16], [0.02, 10.89, 37.34], [1.22, 8.39, 37.29], [1.79, 10.28, 35.41], [-0.59, 9.0, 35.41], [0.01, 10.81, 33.31], [1.22, 8.44, 33.57], [0.63, 6.52, 46.55], [-1.77, 5.28, 46.58], [-1.17, 7.15, 44.89], [0.02, 4.65, 44.8], [0.62, 6.53, 42.88], [-1.78, 5.28, 42.89], [-1.18, 7.15, 41.04], [0.02, 4.65, 41.04], [0.62, 6.53, 39.16], [-1.78, 5.28, 39.16], [-1.19, 7.17, 37.32], [0.01, 4.65, 37.29], [0.63, 6.55, 35.37], [-1.77, 5.28, 35.41], [-1.07, 7.11, 33.52], [0.02, 4.66, 33.55]], "largest_force_eV_per_A": 0.062}, "notes_on_the_results": {"warnings": ["The Fermi level has reached r²SCAN's own conduction band, whose carriers hold it back, so the barriers are less sure. The edges are read just behind the relaxed atoms.", "The joined cell has rearranged, moving an atom of O in Zn₂SnO₄ by 1.6 Å, and another search could end elsewhere."]}, "run_times": ["structure search with the learned potential PET-MAD and D3 (248 atoms): 995 s on 16 vCPUs (AMD EPYC).", "r²SCAN+rVV10 potentials and edges of a bulk crystal in our DFT code (14 atoms): 10 s on 16 vCPUs (AMD EPYC).", "HSE06 band edges of a bulk crystal in our DFT code (14 atoms): 15 s on 16 vCPUs (AMD EPYC).", "r²SCAN+rVV10 relaxation of a slab in our DFT code, 7 runs (80 to 248 atoms): 83 to 1,491 s each on 16 vCPUs (Intel Xeon).", "r²SCAN+rVV10 single point of a slab in our DFT code, 3 runs (248 atoms): 409 to 777 s each on 60 vCPUs (AMD EPYC, Intel Xeon).", "r²SCAN+rVV10 single point of a slab in our DFT code, 4 runs (80 to 168 atoms): 177 to 450 s each on 16 vCPUs (Intel Xeon)."]}